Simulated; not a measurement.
{"formula": "Mg6CrN5", "space_group": "P6_3/mcm", "property": "magnetic ground state among collinear orders", "method": {"name": "r²SCAN", "program": "dft", "known_error": "On insulators without a U in our tests, it told rightly whether a magnet has a net moment or is an antiferromagnet in 124 of 135, missed measured ordered moments by 0.4 μB on average, and gave an order to 9 of 22 that really have none. Its competing phases and elements may have used any of our builds. Put on one zero, their energies agreed within 0.13 meV per atom in nine of ten, but about one magnetic run in fifty ended in another state."}, "notes": ["The moments are spins alone, and a site's is that within a sphere whose radius is about 0.4 of its atom's shortest bond.", "A label such as N2 counts that element's sites, in the structure's order."], "caution": "Some of these results are doubtful; see the notes after them.", "values": {"magnetic_order": "antiferromagnetic", "kind_of_order_is_decided_in_this_method": true, "net_moment_μB_per_formula_unit": 0.0, "site_moments_μB": {"Cr": [0.71, -0.71], "N2": [0.08, -0.08, 0.03, -0.03]}, "list_of_orders_from_another_structure_or_filling": [{"order": "the ground state's order (spins opposed in all of the Cr–Cr pairs at 5.44 Å and none at 5.61 Å)", "energy_meV_per_magnetic_atom": -1.2}, {"order": "spins opposed in all of the Cr–Cr pairs at 5.44 Å and 2/3 at 5.61 Å", "energy_meV_per_magnetic_atom": -1.2}, {"order": "spins opposed in none of the Cr–Cr pairs at 5.44 Å and 2/3 at 5.61 Å", "energy_meV_per_magnetic_atom": -0.7}, {"order": "parallel spins", "energy_meV_per_magnetic_atom": 0}]}, "structure": {"cell": {"a": 5.609, "c": 10.882}, "sites": [["Mg", "12k", 0.4082, 0, 0.1155], ["Cr", "2a", 0, 0, 0.25], ["N", "4d", "1/3", "2/3", 0], ["N", "6g", 0.6886, 0, 0.25]], "relaxed_in": "r²SCAN", "starting_structure": "a guess, made by putting other elements into a known structure and scaling its cell"}, "ground_state": {"method": "r²SCAN", "program": "dft", "energy_above_hull_meV_per_atom": 127}, "notes_on_the_results": {"notes": ["By their coarse meshes of k-points, the list's energies can be several meV off.", "The runs in the list of orders had another structure, spin state or filling of the orbitals than the ground state, so their energies don't measure the coupling of its spins.", "In a separate calculation of its elastic constants at 0 K, a strain lowered the structure's energy, so it came out mechanically unstable. These values are for it undistorted.", "Spins are opposed in all of the Cr–Cr pairs at 5.44 Å and in none at 5.61 Å. The spins form alternating (001) layers, 5.4 Å apart.", "This is the lowest state found from 20 collinear starts. The list's distances and energies, per Cr, are from rougher runs with fewer k-points, on one structure close to the final one. With the two compared states relaxed and with the full k-points, this state lies 1.2 meV per Cr below parallel spins.", "Parallel spins gain 190 meV per Cr on leaving the crystal's symmetry, under which the electrons share a degenerate level's orbitals equally. That comes from filling some of those orbitals rather than others, together with the distortion, and mostly from the filling if the atoms hardly move. The comparison of the orders allows for it.", "A distortion to a lower symmetry shifts atoms by up to 0.07 Å, which is averaged out in the structure that is given. Before that averaging, Cr has 3 N (2 at 1.72 and 1 at 1.80 Å).", "Without a U, the gap in r²SCAN of a compound with moments on an open d shell can be several times too narrow."]}}